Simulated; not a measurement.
{"formula": "Y7RuBr12", "space_group": "R-3", "property": "orbital make-up of the electronic states", "method": {"name": "r²SCAN+rVV10, with Löwdin's projections of the states", "program": "our DFT code", "known_error": "In our tests on 61 crystals, our DFT code and VASP agreed within 0.05 eV on a centre and 1 point on a share nine times in ten, but another choice of orbitals often changes a share by 10 to 60% of itself, and typically moves a centre by 0.1 eV, or by 0.3 for an early metal's d and 0.7 for a metal's p."}, "notes": ["Our DFT code projects the states on free atoms' orbitals, made orthogonal by Löwdin's method, and our own script averages over energy, so counts and shares are approximate.", "A shell's centre is the mean energy of the middle 80% of its filled states, over all its element's atoms, and its marks are the means around their 10% and 90% points. Its count includes its share of the bonds, so a formally empty shell has one too.", "Energies are from the Fermi level, and states are counted down to −12 eV, or −17 for Y 4d and Br 4p. A shell may have gaps between its marks, so its centre is a mean and needn't be a level. Weight in a distant band can pull a mark far out, and the centre too.", "Densities of states are of both spins, and are converged to about 5%, except beside narrow peaks and in dips. Those at the Fermi level are averaged over about 0.1 eV, so beside a steep edge they take in its tail.", "The rest of the states lies in shells that aren't named, such as most elements' outer s, or in no orbital, as between the atoms. Most metals' empty p shells aren't projected on, so their neighbours' counts and shares take in part of that weight.", "The d shell of Y is wide enough to take in part of the neighbours' states, so its weight in the filled states and at the Fermi level can be too high.", "These states are calculated without spin–orbit coupling, which would split Br 4p.", "The remaining notes are on the crystal's structure and ground state.", "Without a U, r²SCAN+rVV10 can turn an insulating oxide or halide with moments into a metal.", "r²SCAN+rVV10 can give a metal moments that are too large, or that the real one lacks, and can choose the wrong order."], "structure": {"cell": {"a": 14.578, "c": 9.916}, "sites": [["Y", "3a", 0, 0, 0], ["Y", "18f", 0.0453, 0.1661, 0.3467], ["Ru", "3b", 0, 0, 0.5], ["Br", "18f", 0.0205, 0.5882, 0.1604], ["Br", "18f", 0.0505, 0.183, 0.8459]], "relaxed_in": "r²SCAN+rVV10", "starting_structure": "a guess, made by putting other elements into another crystal's structure, and relaxing or resizing it with learned potentials"}, "values": {"filled_shells": {"Y 4d": {"electrons_per_atom": 1.8, "centre_eV": -3.39, "lower_mark_eV": -6.3, "upper_mark_eV": -0.3}, "Ru 4d": {"electrons_per_atom": 7.3, "centre_eV": -2.5, "lower_mark_eV": -2.8, "upper_mark_eV": -2.2}, "Br 4p": {"electrons_per_atom": 5.4, "centre_eV": -5.51, "lower_mark_eV": -6.5, "upper_mark_eV": -4.5}}, "states_at_the_fermi_level_per_eV_per_atom": 0.24, "mean_states_per_eV_per_atom_in_ranges_from_the_fermi_level": {"−1.5 to 0 eV": 0.17, "−0.3 to 0 eV": 0.25, "0 to 0.3 eV": 0.43, "0 to 1.5 eV": 0.33}, "shares_at_the_fermi_level_percent": {"Y 4d": 78, "Br 4p": 6, "Ru 4d": 2, "the rest": 15}, "states_at_the_fermi_level_per_eV_per_atom_of_its_element": {"Y 4d": 0.53, "Ru 4d": 0.075, "Br 4p": 0.024}}, "ground_state": {"method": "r²SCAN+rVV10", "program": "our DFT code", "energy_above_hull_meV_per_atom": 13, "magnetic_order": "ferromagnetic"}, "notes_on_the_results": {"notes": ["Within 1.5 eV of the Fermi level the density of states, per eV and atom and averaged over about 0.1 eV, is highest (0.88) at +0.50 eV. It stays above half of that from +0.33 to +0.58 eV. Unaveraged, it is under 0.002, as in a gap or a very light band, from about −1.93 to −0.73 eV."]}, "run_times": {"this_property": ["Our DFT code, r²SCAN+rVV10 single point with density of states (20 atoms, 5×5×5 k-mesh, 9×9×9 k-mesh for the density of states, spin-polarised): 3.3 min on 16 vCPUs (Intel Xeon)."]}}